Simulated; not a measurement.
{"formula": "Cs2TaAt6", "space_group": "I4/mmm", "property": "effective masses", "method": {"name": "r²SCAN+rVV10 without spin–orbit coupling or phonons, as the bare bands' conductivity masses, averaged over each edge's carriers at 300 K", "program": "The DFT code and BoltzTraP2 26.3.1", "known_error": "We have no test on magnets, whose masses depend strongly on the functional."}, "notes": ["A carrier's mass is the harmonic mean over directions.", "The distance to the next band is the least at one k-point, among the states within 0.1 eV of the edge.", "The moments are held in their order, which a real crystal may have lost at 300 K. Another order, even of nearly the same energy, can halve or double a heavy mass.", "Values are capped at 50 mₑ. A heavier mass is only rough, and the interpolation's noise can make it far too light.", "The remaining notes are on the crystal's structure and ground state.", "Nearly all the compounds of At from which the hull is built are copies of like elements' compounds, so a missing competing phase is likelier than usual.", "Spin–orbit coupling, left out unless a result names it, is strong in At. In our r²SCAN tests it raised four astatides' formation energies by 0.2 eV per At atom, lowered KAtF₄'s by as much, and narrowed the astatides' gaps by up to 0.9 eV.", "The ground state's band edges weren't searched for again with spin–orbit coupling, so its gap with that may be too wide. The ground state's two gaps alone don't show whether spin–orbit coupling has inverted the bands.", "The magnetic orders were compared without spin–orbit coupling, which is strong on Ta, and can change which is lowest.", "r²SCAN+rVV10 can choose the wrong magnetic order, or give one to a crystal that really has none."], "caution": "Some of these results are doubtful; see the notes after them.", "structure": {"cell": {"a": 8.497, "c": 11.3}, "sites": [["Cs", "4d", 0, 0.5, 0.25], ["Ta", "2a", 0, 0, 0], ["At", "4e", 0, 0, 0.2532], ["At", "8h", 0.2425, 0.2425, 0]], "relaxed_in": "r²SCAN+rVV10", "starting_structure": "a guess, made by putting other elements into another crystal's structure, with its cell estimated from like compounds, by learned potentials and a fit to DFT's volumes"}, "values": {"electron_mass_mₑ": 1.4, "electron_masses_by_direction_mₑ": {"in the ab plane": 1.8, "along c": 0.96}, "electron_density_of_states_mass_mₑ": 3.2, "effective_density_of_conduction_states_at_300_K_per_cm3": 1.5e+20, "distance_to_the_next_conduction_band_of_its_spin_eV": 0.0, "hole_mass_mₑ": 1.6, "hole_masses_by_direction_mₑ": {"in the ab plane": 1.1, "along c": "over 50"}, "hole_density_of_states_mass_mₑ": 2.4, "effective_density_of_valence_states_at_300_K_per_cm3": 9.3e+19, "distance_to_the_next_valence_band_of_its_spin_eV": 0.95}, "ground_state": {"method": "r²SCAN+rVV10", "program": "dft", "energy_above_hull_meV_per_atom": 0, "magnetic_order": "antiferromagnetic", "kind_of_order_is_decided_in_this_method": false}, "notes_on_the_results": {"notes": ["Spin–orbit coupling, which is left out, takes much of r²SCAN+rVV10's gap, so the real masses may be far from these, and even several times lighter.", "Two bands of one spin meet at the conduction bottom, to within 5 meV.", "Holes: 1.06 mₑ in the ab plane and 1500 along c, with a harmonic mean of 1.59. Their density-of-states mass, with all bands and valleys, is 2.40 mₑ. At the edge's own wavevector, the next band of its spin lies 1.03 eV lower. Among the states within 0.1 eV of the edge, that vertical distance falls to about 0.95 eV.", "The gap of these bands, 0.22 eV, is well under HSE06's, 0.95, so their edges may be other states than the real ones, or have other shapes.", "The magnetic cell is twice as large as the crystal's primitive cell. That folds the bands, so the next band can be the same one, brought from another wavevector.", "The remaining notes are on the crystal's structure and ground state.", "The crystal's relaxation began in space group Fm-3m with 9 atoms in the primitive cell, and didn't keep that symmetry.", "The magnetic order is undecided, since the lowest states are too close to rank with confidence.", "Calculated moments can open a gap as narrow as this crystal's in one that is really a metal, as r²SCAN's do in TaSe₂, though a real gap may also be wider."]}, "run_times": {"this_property": ["r²SCAN+rVV10 single point with band energies, 6 runs (18 atoms, 54 k-points, spin-polarised): from 66 s (bands at 15 k-points) to 12 min (bands at 320 k-points) on 16 vCPUs (Intel Xeon), summing to 40 min.", "BoltzTraP2, band interpolation and Boltzmann transport (18 atoms, 8 bands, 327 irreducible k-points): 4 s on 4 vCPUs (AMD EPYC).", "Together these used 11 vCPU-hours."]}}